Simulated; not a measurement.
{"material": "Pnma TlAgTe(100) on Fm-3m PbPo(111)", "family": "junctions of semiconductors and insulators", "design": {"substrate": "PbPo", "film": "TlAgTe", "fit": 1}, "method": "One abrupt interface between two stoichiometric slabs in vacuum, at 0 K, with the film strained to the substrate. Indices are on the axes of each space group's standard setting. Each crystal was relaxed beforehand in r²SCAN+rVV10 in VASP. The learned potential PET-MAD ranked its faces and endings, and with D3 chose the arrangement, and but for magnetic metals and some other magnets set the film's thinning and inner displacements and each slab's far face, which DFT holds as they are. r²SCAN+rVV10 in our DFT code (PAW, 480 eV, dipole correction) relaxed up to 6 Å on each side of the interface, and the same atoms of each slab alone, for up to three pairs of endings. The values are those of the pair with the highest work of separation less the cost of its two cuts, which is the potential's less what the bare slabs gain in DFT. Band edges are those of the unstrained bulk crystals in HSE06, plus any spin–orbit shift, lined up by the atoms' potentials in each slab's middle, and followed to the interface along any field there. The spin–orbit shifts of PbPo and TlAgTe are HSE06's own, on that build. They're how far the whole zone's edges move, against the mean potential, when the coupling is turned on.", "check_against_measurements": {"summary": "The valence offsets were compared with published measurements on 103 pairs, whatever face was measured, and the conduction offsets on 40, many of them derived from measured gaps. They were 0.91 and 0.93 eV off (root mean square). Half of the valence offsets were within 0.38 eV, but 19 missed by over 1 eV, and the worst by 3.9 eV. Sorted afterwards, those with a face that is said to be made neutral by a partly filled plane, or with a warning of a field, did no better than predicting no change, and those with a gap of over 6 eV were about 1.2 eV off. The work and the dipole are unchecked. About a fifth of the library was added after this comparison: most of its magnets, ordered alloys and semimetals, every crystal of over 24 atoms, and those with Pr, Nd or a noble gas.", "properties": {"valence offset": {"bar": "missed, with a mean error in a change of 0.92 eV, against a bar of 0.35 and 1.76 for predicting no change", "least_change_taken_as_resolved": "0.95 eV"}, "conduction offset": {"bar": "missed, with a mean error in a change of 0.70 eV, against a bar of 0.35 and 1.42 for predicting no change", "least_change_taken_as_resolved": "0.95 eV"}}}, "known_limit": "Our DFT code often warns that a k-mesh, which is shifted off Γ, lacks the crystal's symmetry. For 107 bulk crystals with that warning, the HSE06 gaps were within 0.1 eV of VASP's. Its effect on the slabs is untested.", "warnings": ["Nothing tests how far the two crystals would react in time, or whether this interface could be grown. Other faces, endings or oxygen contents can give very different values."], "caution": "Some of these results are doubtful; see the notes after them.", "substrate": {"formula": "PbPo", "space_group": "Fm-3m", "lattice_lengths_A": [6.634, 6.634, 6.634], "face": "(111)", "cells_in_the_ending": 2, "outer_planes_before_relaxing": "Pb, Po₂ at 1.9 Å", "on_the_relaxed_bare_face": "each element's outermost atom lies at a depth of 0.0 Å for Pb and 1.4 Å for Po", "hse06_gap_eV": null, "r2scan_rvv10_gap_without_spin_orbit_coupling_eV": 0.58, "spin_orbit_coupling_included": true, "bare_ionisation_energy_eV": null, "bare_electron_affinity_eV": null}, "film": {"formula": "TlAgTe", "space_group": "Pnma", "lattice_lengths_A": [8.725, 4.876, 7.83], "face": "(100)", "cells_in_the_ending": 1, "outer_planes_before_relaxing": "Tl, AgTe at 1.4 Å, AgTe at 2.7 Å (the cut goes through a plane of Tl₂, and leaves it partly filled, with Tl)", "on_the_relaxed_bare_face": "each element's outermost atom lies at a depth of 0.0 Å for Tl, 1.0 Å for Te and 1.5 Å for Ag", "note": "The lattice lengths are the unstrained crystal's, and the bare levels the strained film's.", "hse06_gap_eV": 0.79, "r2scan_rvv10_gap_without_spin_orbit_coupling_eV": 0.83, "spin_orbit_coupling_included": true, "bare_ionisation_energy_eV": 4.41, "bare_electron_affinity_eV": 3.62}, "fit": "1 cell of TlAgTe(100) on 2 of PbPo(111), with [010] along [1-10], in 38.1 Å² and 60 atoms; the film is strained by +3.8% and −3.8% in the plane and +0.1% along its normal", "values": {"valence_offset_eV": null, "conduction_offset_eV": null, "work_of_separation_J_per_m2": 0.72, "shortest_distance_across_A": 3.31, "interface_dipole_eV": -0.1, "alignment": null}, "standard_errors": {}, "definitions": {"valence_offset_eV": "The film's valence edge less the substrate's.", "conduction_offset_eV": "The film's conduction edge less the substrate's.", "work_of_separation_J_per_m2": "The energy to part the interface into two relaxed slabs, with the film still strained.", "shortest_distance_across_A": "The shortest distance between an atom of the substrate and one of the film.", "interface_dipole_eV": "How far joining raises the film's levels against the substrate's, from where a common vacuum level puts them."}, "search": ["the learned potential PET-MAD, with D3's dispersion, relaxed 32 placings of 2 pairs of endings, and has a work of separation of 0.68 J/m² for this one", "PbPo(111) is made neutral by a partly filled outer plane, and ends, before relaxing and in 2 cells of its face, in Pb, Po₂ at 1.9 Å", "TlAgTe ends, before relaxing and in one cell of its face, in Tl, AgTe at 1.4 Å, AgTe at 2.7 Å (the cut goes through a plane of Tl₂, and leaves it partly filled, with Tl)"], "other_endings": null, "bonding": "shortest distance across 3.31 Å (Tl–Po, the film's atom first); contacts within 1.17 times their covalent radii and 0.7 Å of both atoms' shortest: Tl–Po 2.6 per nm² at 3.31 Å", "structure": {"cell_A": [[-2.346, 4.063, 0.0], [-7.037, -4.063, 0.0], [0.0, 0.0, 64.0]], "symbols": "Pb Po Po Pb Pb Po Po Pb Pb Po Po Pb Pb Po Po Pb Pb Po Po Pb Pb Po Po Pb Tl Ag Te Te Ag Tl Tl Ag Te Te Ag Tl Tl Ag Te Te Ag Tl Tl Ag Te Te Ag Tl Tl Ag Te Te Ag Tl Tl Ag Te Te Ag Tl", "substrate_atoms": 24, "positions_from_the_learned_potential_A": [[-2.4, 4.03, 7.71], [-2.38, -1.36, 9.22], [-7.03, -1.36, 9.24], [-7.08, 1.33, 11.47], [-2.43, 1.31, 11.0], [-0.0, 0.0, 13.15], [-4.69, 0.0, 13.15], [-2.35, -1.35, 15.07], [-7.04, -1.35, 15.07], [-4.69, -2.71, 16.98], [-2.35, 1.35, 16.98], [-0.0, 0.0, 18.9], [-4.69, 0.0, 18.9], [-2.35, -1.35, 20.81], [-7.04, -1.35, 20.81], [-4.69, -2.71, 22.73], [-2.35, 1.35, 22.73], [-0.0, 0.0, 24.64], [-4.69, 0.0, 24.64], [-4.58, 2.75, 26.74], [-7.0, -1.33, 26.42], [-7.01, 1.37, 28.35], [-2.38, 1.32, 28.67], [-4.75, -0.04, 30.27], [-5.12, -0.27, 56.29], [-4.58, 2.75, 54.71], [-2.24, 1.39, 55.25], [-6.96, 1.38, 54.01], [-7.24, -1.48, 53.76], [-2.86, 3.75, 52.38], [-4.16, 0.28, 52.24], [-7.0, 1.35, 50.92], [-7.19, -1.46, 50.72], [-4.84, 2.6, 49.62], [-2.31, 1.35, 49.42], [-8.84, 0.29, 48.07], [-5.23, -0.31, 47.91], [-2.38, -1.37, 46.55], [-2.19, 1.45, 46.35], [-4.54, -2.62, 45.26], [-7.07, -1.36, 45.05], [-0.54, -0.31, 43.7], [-4.15, 0.3, 43.54], [-7.0, 1.35, 42.19], [-7.19, -1.46, 41.98], [-4.84, 2.6, 40.89], [-2.31, 1.35, 40.69], [-8.84, 0.29, 39.33], [-5.23, -0.31, 39.17], [-2.38, -1.37, 37.82], [-2.19, 1.45, 37.61], [-4.54, -2.62, 36.52], [-7.07, -1.36, 36.32], [-0.45, -0.25, 34.95], [-4.14, 0.32, 34.9], [-4.68, -2.69, 33.54], [-7.14, -1.41, 33.13], [-4.85, 2.62, 32.28], [-2.33, 1.36, 32.08], [-9.05, 0.18, 30.67]], "relaxed_positions_A": [[-2.4, 4.03, 7.71], [-2.38, -1.36, 9.22], [-7.03, -1.36, 9.24], [-7.08, 1.33, 11.47], [-2.43, 1.31, 11.0], [0.0, 0.0, 13.15], [-4.69, 0.0, 13.15], [-2.35, -1.35, 15.07], [-7.04, -1.35, 15.07], [-4.69, -2.71, 16.98], [-2.35, 1.35, 16.98], [0.0, 0.0, 18.9], [-4.69, 0.0, 18.9], [-2.35, -1.35, 20.81], [-7.04, -1.35, 20.81], [-4.69, -2.71, 22.73], [-2.35, 1.35, 22.73], [0.0, 0.0, 24.64], [-4.69, 0.0, 24.64], [-4.63, 2.74, 26.68], [-7.0, -1.33, 26.43], [-7.04, 1.36, 28.36], [-2.37, 1.34, 28.57], [-4.72, -0.02, 30.19], [-5.15, -0.29, 56.27], [-4.61, 2.73, 54.69], [-2.28, 1.37, 55.23], [-6.99, 1.37, 53.99], [-7.27, -1.5, 53.73], [-2.89, 3.73, 52.36], [-4.2, 0.27, 52.22], [-7.03, 1.33, 50.9], [-7.22, -1.48, 50.69], [-4.87, 2.58, 49.6], [-2.34, 1.33, 49.4], [-8.87, 0.28, 48.04], [-5.26, -0.33, 47.88], [-2.41, -1.38, 46.53], [-2.22, 1.43, 46.32], [-4.57, -2.63, 45.23], [-7.1, -1.38, 45.03], [-0.57, -0.32, 43.68], [-4.18, 0.28, 43.52], [-7.03, 1.33, 42.16], [-7.22, -1.48, 41.96], [-4.87, 2.58, 40.87], [-2.34, 1.33, 40.66], [-8.87, 0.28, 39.31], [-5.26, -0.33, 39.15], [-2.41, -1.38, 37.8], [-2.22, 1.43, 37.59], [-4.57, -2.63, 36.5], [-7.1, -1.38, 36.29], [-0.43, -0.24, 34.9], [-4.15, 0.31, 34.88], [-4.66, -2.69, 33.51], [-7.09, -1.38, 33.05], [-4.86, 2.61, 32.24], [-2.34, 1.36, 32.26], [-9.17, 0.12, 30.58]], "largest_force_eV_per_A": 0.068}, "notes_on_the_results": {"warnings": ["PbPo's bare levels, and so the dipole, are those of its partly filled plane, and may be far from a real surface's. So may the line-up, where the crystals hardly bond.", "Over the whole zone, and with spin–orbit coupling, HSE06 leaves PbPo next to no gap, so it has no band edges to line up.", "TlAgTe's bare levels, and so the dipole, are those of its partly filled plane, and may be far from a real surface's. So may the line-up, where the crystals hardly bond.", "The comparison with measurements had no search of the whole zone, and took every spin–orbit shift from r²SCAN, so it doesn't test how the edges of TlAgTe are found here."], "why_null": "Values of hse06_gap_eV, bare_ionisation_energy_eV, bare_electron_affinity_eV, valence_offset_eV, conduction_offset_eV, alignment and other_endings that aren't known to be sound are left out."}, "run_times": ["structure search with the learned potential PET-MAD and D3 (60 atoms): 127 s on 16 vCPUs (AMD EPYC).", "r²SCAN+rVV10 potentials and edges of a bulk crystal in our DFT code (2 atoms): 4 s on 16 vCPUs (AMD EPYC).", "HSE06 band edges of a bulk crystal in our DFT code (2 atoms): 16 s on 16 vCPUs (AMD EPYC).", "r²SCAN+rVV10 potentials and edges of a bulk crystal in our DFT code (12 atoms): 13 s on 16 vCPUs (AMD EPYC).", "HSE06 band edges of a bulk crystal in our DFT code (12 atoms): 20 s on 16 vCPUs (AMD EPYC).", "r²SCAN+rVV10 relaxation of a slab in our DFT code, 3 runs (24 to 60 atoms): 165 to 1,131 s each on 16 vCPUs (Intel Xeon).", "r²SCAN+rVV10 single point of a slab in our DFT code, 3 runs (24 to 60 atoms): 141 to 1,429 s each on 16 vCPUs (Intel Xeon).", "r²SCAN+rVV10 relaxation of a slab in our DFT code, 2 runs (36 atoms): 31 to 134 s each on 16 vCPUs (Intel Xeon).", "r²SCAN+rVV10 single point of a slab in our DFT code, 2 runs (36 atoms): 63 to 115 s each on 16 vCPUs (Intel Xeon).", "HSE06 band edges of PbPo, at listed points and over the zone, in our DFT code (2 atoms): 11 s on 16 vCPUs (AMD EPYC).", "HSE06 band edges of PbPo over the zone, without and with spin–orbit coupling, each started from r²SCAN, in our DFT code (2 atoms): 124 s on 16 vCPUs (Intel Xeon).", "HSE06 band edges of TlAgTe, at listed points and over the zone, in our DFT code (12 atoms): 21 s on 16 vCPUs (AMD EPYC).", "HSE06 band edges of TlAgTe over the zone, without and with spin–orbit coupling, each started from r²SCAN, in our DFT code (12 atoms): 387 s on 16 vCPUs (Intel Xeon)."]}